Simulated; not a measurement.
{"property": "wetting of a surface by a metal: the energies of its first pseudomorphic layers", "metal": "Rh", "substrate": "monolayer WS₂", "series": ["Whole layers on monolayer WS₂, by the metal", "Whole layers of Rh, by the substrate"], "slab": "It's one free-standing layer. Its cell has 3 atoms.", "method": "Plane-wave PAW DFT, with a dipole correction, a 15×15 k-mesh and 0.15 eV of Gaussian smearing, from which the energies are extrapolated to none. r²SCAN+rVV10 (cutoff 450 eV) chose the structures. PBEsol (420 eV) and rev-vdW-DF2 (420 eV) relaxed those again wherever they give a value, with no wider search. Each of these has its own lattice constant. In the DFT code each final energy had a search for lower electronic states with collinear spins, which doesn't try every magnetic order. There is no spin–orbit, zero-point or thermal term, and no vibrations were calculated. The free atom is in each method's lowest state, which needn't be the real atom's.", "search": "Each layer has one atom in the face's smallest cell. It was relaxed from several symmetric places on each of the lowest stacks so far. Each method then relaxed the best again from a shifted start with no symmetry, while the other places may be saddles. Structures in which the metal tears the sheet weren't searched for, and can lie lower. The face's smallest cell allows nothing with a longer period, such as a slightly denser or looser layer, a dislocation, a ripple, or an alloy or antiferromagnetic order within a layer, any of which could lie lower. The clean face is unreconstructed too, which favours wetting where the real one reconstructs.", "definitions": "A layer's energy is the best stack's with it less the best without it, for each atom, over the unstrained bulk metal. If the first is negative, a whole layer is lower than large islands on this bare surface, so the metal wets it in equilibrium. If it's positive, this pseudomorphic layer alone doesn't wet.", "known_errors": "This method missed our own mark against measurements. In r²SCAN+rVV10 the first layer's sign gave the observed growth in 29 of 35 pairs, and wrongly said 'wets' in 1 and 'does not wet' in 5, while guessing that metals alone are wetted gets 29. Most of the latter misses are cobalt's. Real growth needn't be in equilibrium, and no nitride or carbide was among those pairs. On twelve of their own faces, metals' layers, which should be zero, were within 0.04 eV of it (about 1% of their cohesive energies). The smallest cell can hold a layer that isn't stable. ", "layers'_energies_over_the_bulk_metal_eV": {"layer 1": {"r²SCAN+rVV10": 2.04, "PBEsol": 1.94, "rev-vdW-DF2": 2.02}, "layer 2": {"r²SCAN+rVV10": 0.69, "PBEsol": 1.04, "rev-vdW-DF2": 0.79}, "layer 3": {"r²SCAN+rVV10": 0.62, "PBEsol": 0.55, "rev-vdW-DF2": 0.52}}, "agreement_on_the_sign": {"layer 1": "all 3 methods agree", "layer 2": "all 3 methods agree", "layer 3": "all 3 methods agree"}, "first_layer's_change_of_the_surface_energy_J_per_m2": {"r²SCAN+rVV10": 3.75, "PBEsol": 3.63, "rev-vdW-DF2": 3.7}, "first_layer's_binding_against_free_atoms_eV": {"r²SCAN+rVV10": 3.75, "PBEsol": 4.73, "rev-vdW-DF2": 4.09}, "free_atom's_unpaired_electrons": {"r²SCAN+rVV10": 3.0, "PBEsol": 3.0, "rev-vdW-DF2": 3.0}, "bulk_metal_cohesive_energy_eV": {"r²SCAN+rVV10": 5.79, "PBEsol": 6.68, "rev-vdW-DF2": 6.11}, "in_r²SCAN+rVV10": {"surface_cell_ang": [[3.17, 0.0], [1.585, 2.745]], "bulk_metal": "fcc, with a = 3.788 Å", "principal_strains_of_the_layers_percent": {"against its own fcc (111)": [18.3, 18.3]}, "clean_slab": {"highest_filled_and_lowest_empty_level_on_the_mesh_from_the_vacuum_eV": [-5.95, -3.98]}, "with 1 layer": {"neighbours_beneath_from_the_first_layer_up": ["3 S at 2.25 Å, and straight above W at a depth of 2.88 Å"], "top_layer's_other_places_over_this_one_eV": {"1 S at 2.18 Å, and straight above S at a depth of 2.18 Å": 0.21, "2 S at 2.39 Å and 1 S at 2.40 Å": 0.49}, "bader_charges_from_the_first_layer_up_e": [0.08], "Hirshfeld_moments_from_the_first_layer_up_muB": [0.39], "top_layer's_d_band_centre_within_-10_to_8_eV_of_the_Fermi_level_eV": -1.94, "work_function_eV": 5.14, "atoms_ang": ["S 1.585 0.915 2.035", "W 0.000 0.000 3.595", "S 1.585 0.915 5.168", "Rh 4.755 2.745 6.474"]}, "with 2 layers": {"neighbours_beneath_from_the_first_layer_up": ["1 S at 2.34 Å, and straight above S at a depth of 2.34 Å", "3 Rh at 2.58 Å"], "bader_charges_from_the_first_layer_up_e": [0.1, -0.03], "Hirshfeld_moments_from_the_first_layer_up_muB": [1.35, 1.65], "top_layer's_d_band_centre_within_-10_to_8_eV_of_the_Fermi_level_eV": -1.65, "work_function_eV": 4.5, "atoms_ang": ["S 1.581 0.918 1.986", "W -0.004 0.002 3.546", "S 1.580 0.918 5.119", "Rh 1.593 0.910 7.456", "Rh 3.179 1.825 9.272"]}, "with 3 layers": {"neighbours_beneath_from_the_first_layer_up": ["1 S at 2.31 Å, and straight above S at a depth of 2.31 Å", "3 Rh at 2.62 Å", "3 Rh at 2.59 Å, and straight above Rh at a depth of 3.71 Å"], "bader_charges_from_the_first_layer_up_e": [0.04, 0.07, -0.05], "Hirshfeld_moments_from_the_first_layer_up_muB": [1.09, 1.34, 1.43], "top_layer's_d_band_centre_within_-10_to_8_eV_of_the_Fermi_level_eV": -1.49, "work_function_eV": 4.65, "atoms_ang": ["S 1.586 0.914 1.986", "W 0.001 -0.001 3.546", "S 1.586 0.914 5.120", "Rh 1.588 0.914 7.431", "Rh 3.173 1.828 9.308", "Rh 6.343 3.659 11.140"]}}, "run_times": ["r²SCAN+rVV10 scan of a sheet's lattice constant in the DFT code (3 atoms): 13 s on 8 vCPUs (AMD EPYC).", "r²SCAN+rVV10 relaxation of a clean slab (3 atoms): 20 s on 16 vCPUs (AMD EPYC).", "r²SCAN+rVV10 relaxation of whole layers, with the search for lower states, in the DFT code, 25 runs (4 to 6 atoms): 36 to 632 s each on 8 vCPUs (AMD EPYC, Intel Xeon).", "r²SCAN+rVV10 relaxation of whole layers from a shifted start, with no symmetry, in the DFT code, 3 runs (4 to 6 atoms): 29 to 39 s each on 8 vCPUs (AMD EPYC).", "PBEsol scan of a sheet's lattice constant in the DFT code (3 atoms): 12 s on 8 vCPUs (AMD EPYC).", "PBEsol relaxation of a clean slab (3 atoms): 4 s on 16 vCPUs (AMD EPYC).", "PBEsol relaxation of whole layers, with the search for lower states, in the DFT code, 3 runs (4 to 6 atoms): 28 to 81 s each on 8 vCPUs (AMD EPYC, Intel Xeon).", "PBEsol relaxation of whole layers from a shifted start, with no symmetry, in the DFT code, 3 runs (4 to 6 atoms): 13 to 24 s each on 8 vCPUs (AMD EPYC).", "rev-vdW-DF2 scan of a sheet's lattice constant in the DFT code (3 atoms): 23 s on 8 vCPUs (AMD EPYC).", "rev-vdW-DF2 relaxation of a clean slab (3 atoms): 4 s on 16 vCPUs (AMD EPYC).", "rev-vdW-DF2 relaxation of whole layers, with the search for lower states, in the DFT code, 3 runs (4 to 6 atoms): 23 to 62 s each on 8 vCPUs (AMD EPYC).", "rev-vdW-DF2 relaxation of whole layers from a shifted start, with no symmetry, in the DFT code, 3 runs (4 to 6 atoms): 11 to 28 s each on 8 vCPUs (AMD EPYC).", "r²SCAN+rVV10 single point of a clean slab, with the search for lower states, in the DFT code (3 atoms): 15 s on 16 vCPUs (AMD EPYC).", "r²SCAN+rVV10 states of a free atom in the DFT code (1 atoms): 35 s on 8 vCPUs (AMD EPYC).", "r²SCAN+rVV10 relaxation of a bulk metal in the DFT code (1 atoms): 9 s on 8 vCPUs (AMD EPYC).", "PBEsol single point of a clean slab, with the search for lower states, in the DFT code (3 atoms): 9 s on 16 vCPUs (AMD EPYC).", "PBEsol states of a free atom in the DFT code (1 atoms): 15 s on 8 vCPUs (AMD EPYC).", "PBEsol relaxation of a bulk metal in the DFT code (1 atoms): 8 s on 8 vCPUs (AMD EPYC).", "rev-vdW-DF2 single point of a clean slab, with the search for lower states, in the DFT code (3 atoms): 11 s on 16 vCPUs (AMD EPYC).", "rev-vdW-DF2 states of a free atom in the DFT code (1 atoms): 26 s on 8 vCPUs (AMD EPYC).", "rev-vdW-DF2 relaxation of a bulk metal in the DFT code (1 atoms): 8 s on 8 vCPUs (AMD EPYC)."]}